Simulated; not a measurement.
{"formula": "FrCl3", "space_group": "Pnma", "property": "relaxed structure and formation energy", "method": {"name": "r²SCAN+rVV10", "program": "dft", "known_error": "On compounds with a large volume per atom in our tests, it missed measured formation enthalpies by 0.06 eV per atom and volumes by 1.7% on average."}, "notes": ["A learned potential took the relaxation's first steps, and DFT finished it. No distortion of lower symmetry was looked for, except any that an order of spins or orbitals brings, so the crystal may be unstable against one.", "The values with spin–orbit coupling rest on a further run, with no atom moved. All the others leave it out.", "The hull is built from a list of measured and predicted phases of these elements, in the same method. Most of those were relaxed by a learned potential and then loosely by DFT, which in a few left the potential's cell as it was.", "A label such as Cl1 counts that element's sites, in the structure's order.", "The formation energy is relative to bcc Fr (a calculated form, as the solid has never been made) and Cl₂ molecules.", "Our list of phases has no other structure of this formula, so none was compared.", "Nearly all the compounds of Fr from which the hull is built are copies of like elements' compounds, so a missing competing phase is likelier than usual.", "DFT overbinds the Cl₃⁻ ion. In our test of the free ion, Cl⁻ and Cl₂ bind by 1.07 eV in CCSD(T), but by 1.50 in r²SCAN and 1.29 in HSE06. So a crystal that holds it can seem more stable than it is, by about that difference for each ion. In our tests on three salts of Br₃⁻ and I₃⁻, which are measured from the solid halogens, r²SCAN and HSE06 differed by under 0.1 eV, against 0.6 to 0.7 for those of F₃⁻.", "Francium has no stable isotope, so this crystal is radioactive.", "The gap of a halide in r²SCAN+rVV10 is typically 25 to 35% too narrow, by our tests."], "structure": {"cell": {"a": 8.868, "b": 6.401, "c": 9.634}, "sites": [["Fr", "4c", 0.1966, 0.25, 0.0531], ["Cl", "4c", 0.1067, 0.25, 0.5794], ["Cl", "4c", 0.2983, 0.25, 0.3998], ["Cl", "4c", 0.4399, 0.25, 0.7508]], "relaxed_in": "r²SCAN+rVV10", "before_relaxation": {"source": "a guess, made by putting other elements into another crystal's structure, with its cell estimated from like compounds, by learned potentials and a fit to DFT's volumes", "space_group": "Pnma", "cell": {"a": 9.683, "b": 6.483, "c": 9.334}, "sites": [["Fr", "4c", 0.1852, 0.25, 0.0535], ["Cl", "4c", 0.1158, 0.25, 0.577], ["Cl", "4c", 0.3152, 0.25, 0.4017], ["Cl", "4c", 0.4447, 0.25, 0.762]]}}, "values": {"formation_energy_eV_per_atom": -1.295, "energy_above_hull_meV_per_atom": 0, "band_gap_eV": 2.78, "gap_is_direct": false, "least_direct_gap_eV": 2.82, "density_g_per_cm3": 4.0, "volume_Å3_per_atom": 34.18, "magnetic_order": "none", "formation_energy_with_spin_orbit_eV_per_atom": -1.294, "band_gap_with_spin_orbit_eV": 2.75, "least_direct_gap_with_spin_orbit_eV": 2.79, "dimensions_of_bonding": 3, "is_polar": false, "nearest_neighbours_Å": {"Cl–Cl": 2.21, "Fr–Cl": 3.46}, "neighbours": {"Fr": "11 Cl at 3.46 to 3.92 Å [1 more Cl at 4.63 Å]", "Cl1": "2 Cl at 2.21 and 2.42 Å (178° apart) and 3 Fr (2 at 3.65 and 1 at 3.85 Å)", "Cl2": "1 Cl at 2.42 Å and 4 Fr (1 at 3.46, 2 at 3.52 and 1 at 3.56 Å)", "Cl3": "1 Cl at 2.21 Å and 4 Fr (1 at 3.62, 1 at 3.71 and 2 at 3.92 Å)"}, "lowest_mixture_of_other_formulas": [{"formula": "FrCl5", "space_group": "C2/m", "share_of_atoms": 0.75, "formation_energy_eV_per_atom": -0.95, "structure_is_by_analogy": true}, {"formula": "FrCl", "space_group": "Pm-3m", "share_of_atoms": 0.25, "formation_energy_eV_per_atom": -2.266, "structure_is_by_analogy": true}], "energy_above_that_mixture_meV_per_atom": -15}, "notes_on_the_results": {"notes": ["The relaxed crystal is itself among the listed phases, one built by analogy with a form of CsBr₃.", "No moments survive from a start with parallel spins.", "The band gap is indirect, from Γ to a point near k = (0, 0, 0.42). At their nearest, the two edges' k-points lie 0.27 Å⁻¹ apart. The least direct gap lies at Γ. Here k is in the reciprocal axes of the conventional cell."]}, "run_times": {"relaxation_and_ground_state": ["The learned potential PET-MAD, first guess at the structure, which DFT may not use (16 atoms): 17 s on 4 vCPUs (AMD EPYC).", "r²SCAN+rVV10 single point, 2 runs (16 atoms): 45 s (12 k-points) and 1.9 min (16 k-points, spin-polarised) on 4 vCPUs (Intel Xeon).", "r²SCAN+rVV10 single point (16 atoms, 72 k-points): 23 s on 16 vCPUs (Intel Xeon).", "r²SCAN+rVV10 relaxation (16 atoms, 16 k-points, 8 steps): 51 s on 16 vCPUs (AMD EPYC).", "r²SCAN+rVV10 single point with band energies (16 atoms, 24 k-points, bands at 58 k-points): 33 s on 16 vCPUs (Intel Xeon).", "r²SCAN+rVV10 single point with band energies, 2 runs (16 atoms, 24 k-points): 49 s (bands at 8 k-points) and 58 s (bands at 7 k-points) on 4 vCPUs (Intel Xeon).", "r²SCAN+rVV10+SOC single point with band energies (16 atoms, 12 k-points, bands at 15 k-points): 1.9 min on 16 vCPUs (Intel Xeon).", "Together these used 78 vCPU-minutes."]}}